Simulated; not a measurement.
{"property": "nucleation of a metal on a surface: a small cluster", "metal": "Pt", "atoms": 3, "substrate": "Ru(0001), with a full layer of H in fcc hollows", "series": ["Pt clusters on Ru(0001), with a full layer of H in fcc hollows, by the number of atoms", "Clusters of 3 atoms on Ru(0001), with a full layer of H in fcc hollows, by the metal", "Clusters of 3 Pt atoms, by the substrate"], "slab": "The slab was cut from the bulk crystal, with 4 atomic layers. The lowest 2 are held at the bulk's places. Its cell has 80 atoms.", "method": "Plane-wave PAW DFT, with a dipole correction, a 3×3 k-mesh and 0.15 eV of Gaussian smearing, from which the energies are extrapolated to none. r²SCAN+rVV10 (cutoff 570 eV) chose the structures. RPBE (510 eV) and PBEsol (510 eV) relaxed those again wherever they give a value, with no wider search. All are on r²SCAN+rVV10's lattice. In the DFT code each final energy had a search for lower electronic states with collinear spins, which doesn't try every magnetic order. There is no spin–orbit, zero-point or thermal term, and no vibrations were calculated. The free atom is in each method's lowest state, which needn't be the real atom's.", "search": "The learned potentials PET-MAD-S v1.6.0 and PET-OMat-S v1.0.0 (with D3) and a third one relaxed 530 random, grown and altered starts, and any that split or came within 4.3 Å of its periodic image was dropped. r²SCAN+rVV10 at 450 eV on a 2×2 k-mesh shifted off Γ began to relax 9 of their low structures, and went on with 4, of which 1 had the full settings. A potential also chose some of the relaxations' steps, but every structure here ends on DFT's own forces (at most 0.06 eV/Å, or 0.08 in the other relaxed methods).", "definitions": "On the learned potentials most of this metal's clusters break bonds of this surface, so flat and heaped ones aren't compared. The energies are of the lowest structure that was met by relaxing clusters onto the surface, and include any reaction, so the binding against free atoms is only a lower bound. A positive binding is a gain.", "known_errors": "This method missed our own marks against measurements. In r²SCAN+rVV10, dimers' binding on metals had a median error of 47% (0.09 eV; always guessing the measured median gives 34%), too strong in 6 of 14, with the right sign in 10 of 11 changes over 0.1 eV. Lone atoms' binding, nearly all on metals, had a median error of 26% (0.53 eV; always guessing the measured median gives 15%), too strong in 21 of 26, with the right sign in 48 of 62 changes over 0.1 eV. Whether the flat cluster of six is the lower gave the observed wetting in 50 of 59 pairs, and wrongly said 'wets' in 9 and 'does not wet' in 0, while guessing that metals alone are wetted gets 50. No nitride, silica or passivated face was among these. A search of twice the effort from another seed, on 5 random pairs of this sort, ended over 0.1 eV lower for 3 of 10 structures and as much higher for 1 (by at most 0.6 eV, or 4% of that one's binding against free atoms).", "doubts": ["Some of these results are doubtful; see the notes after them."], "energies_eV": {"binding per atom, against lone adatoms": {"r²SCAN+rVV10": 0.81, "RPBE": 0.66, "PBEsol": 0.89}, "energy per atom over the bulk metal": {"r²SCAN+rVV10": 0.63, "RPBE": 0.41, "PBEsol": 0.7}, "binding per atom, against free atoms": {"r²SCAN+rVV10": 5.48, "RPBE": 4.42, "PBEsol": 5.72}}, "agreement_on_the_sign": {"binding per atom, against lone adatoms": "all 3 methods agree"}, "structures_in_r²SCAN+rVV10": {"surface_cell_ang": [[10.79, 0.0], [-5.39, 9.34]], "lowest": {"shape": "planar", "distances_between_neighbours_ang": [2.69, 2.7, 2.85], "each_atom's_nearest_in_the_slab_ang": ["H 1.65, H 1.75, Ru 2.62, Ru 2.70, Ru 2.73", "H 1.65, H 1.65, H 1.76, H 1.76, Ru 2.74, Ru 2.74, Ru 2.80", "H 1.65, H 1.75, Ru 2.62, Ru 2.70, Ru 2.73"], "heights_over_the_clean_slab's_highest_atom_but_H_ang": [2.17, 2.28, 2.17], "slab_bonds_parted": {"H–Ru": 14}, "largest_move_of_a_slab_atom_but_H_ang": 0.05, "bader_charge_e": -0.15, "atoms'_Hirshfeld_moments_muB": [0.0, 0.0, 0.0], "moment_of_the_cell_muB": 0.0, "work_function_eV": 5.02, "binding_within_the_cluster_lifted_off_and_frozen_eV": 6.16, "binding_of_that_frozen_cluster_to_the_slab_eV": 10.28, "distance_to_its_periodic_image_ang": 7.9, "atoms_from_its_middle_ang": ["Pt 1.43 0.76 -0.03", "Pt 0.00 -1.52 0.07", "Pt -1.43 0.76 -0.04"], "nearest_slab_atoms_ang": ["H -1.16 -2.62 -0.34", "H 1.16 -2.62 -0.35", "H -1.83 2.32 -0.40", "H 1.82 2.32 -0.40", "H 1.30 -0.70 0.92", "H -1.30 -0.70 0.92", "Ru 2.69 0.10 -2.23", "Ru -2.69 0.10 -2.23", "Ru 0.00 0.09 -2.22", "Ru 1.38 2.41 -2.21", "Ru -1.38 2.41 -2.21", "Ru 1.33 -2.28 -2.20", "Ru -1.33 -2.28 -2.20", "H 4.03 -0.70 -1.18", "H -4.03 -0.70 -1.17", "H 2.75 -3.03 -1.21", "H -2.75 -3.03 -1.21"]}}, "lone_adatom": {"binding_against_the_free_atom_eV": {"r²SCAN+rVV10": 4.67, "RPBE": 3.76, "PBEsol": 4.83}, "in_r²SCAN+rVV10": {"each_atom's_nearest_in_the_slab_ang": ["H 1.58, Ru 2.53, Ru 2.59, Ru 2.89"], "heights_over_the_clean_slab's_highest_atom_but_H_ang": [2.12], "slab_bonds_parted": {"H–Ru": 3}, "largest_move_of_a_slab_atom_but_H_ang": 0.12, "bader_charge_e": -0.11, "atoms'_Hirshfeld_moments_muB": [0.0], "moment_of_the_cell_muB": 0.0, "work_function_eV": 5.03}}, "free_atom's_unpaired_electrons": {"r²SCAN+rVV10": 2.0, "RPBE": 2.0, "PBEsol": 2.0}, "bulk_metal_cohesive_energy_eV": {"r²SCAN+rVV10": 6.11, "RPBE": 4.83, "PBEsol": 6.41}, "clean_slab_in_r²SCAN+rVV10": {"work_function_eV": 5.06}, "other_runs": "Those of the lone adatom, the clean slab and the other references are in this pair's record of two atoms, and each smaller cluster's in its own.", "notes_on_the_results": {"doubts": ["On the learned potentials, bonds of the slab parted under 100% of the clusters of four that were let down on it. Such structures are many, so a lower one may well have been missed, for the lone adatom too.", "The program questioned the state or energy of the free atom in PBEsol (fractionally_occupied_shell)."]}, "run_times": ["relaxations with a learned potential, and not DFT, 2 runs (83 atoms): 9 to 16 s each on one shared H100.", "search for a cluster's structures on the learned potential PET-MAD-S v1.6.0 (83 atoms): 956 s on 8 vCPUs (Intel Xeon).", "search for a cluster's structures on the learned potential PET-OMat-S v1.0.0 (83 atoms): 655 s on 8 vCPUs (Intel Xeon).", "r²SCAN+rVV10 points of a first look at a cluster, in the DFT code, 5 runs (83 atoms): 84 to 132 s each on 8 vCPUs (AMD EPYC, AMD EPYC 9755, Intel Xeon).", "r²SCAN+rVV10 points of a first look at a cluster (first steps chosen on PET-OMat-S v1.0.0, corrected to them), in the DFT code, 2 runs (83 atoms): 108 to 1,289 s each on 8 vCPUs (Intel Xeon).", "r²SCAN+rVV10 points of a first look at a cluster (first steps chosen on PET-MAD-S v1.6.0, corrected to them), in the DFT code, 2 runs (83 atoms): 90 to 250 s each on 8 vCPUs (AMD EPYC, AMD EPYC 9755).", "r²SCAN+rVV10 points that relax a cluster (first steps chosen on PET-MAD-S v1.6.0, corrected to them), in the DFT code (83 atoms): 62 s on 8 vCPUs (AMD EPYC).", "r²SCAN+rVV10 points that relax a cluster, with the search for lower states, in the DFT code (83 atoms): 3,951 s on 16 vCPUs (Intel Xeon).", "RPBE points that relax a cluster, with the search for lower states, in the DFT code (83 atoms): 574 s on 16 vCPUs (Intel Xeon).", "PBEsol points that relax a cluster, with the search for lower states, in the DFT code (83 atoms): 576 s on 16 vCPUs (Intel Xeon).", "r²SCAN+rVV10 single points of a cluster lifted off its slab, with the search for lower states, in the DFT code (3 atoms): 342 s on 8 vCPUs (AMD EPYC 9755)."]}